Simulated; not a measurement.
{"series": "On metals with an adatom, a metal atom takes 2 Cl and then 3 CO", "what_changes": "the surface", "about": "These values are gathered from the members' own records, and the series may have further members that aren't given here. A pair of members is compared in the methods that have both. The methods disagree on it if two put it in opposite orders, each by more than any stated margin, and it's otherwise too close to tell if one is within that margin. Signs are counted likewise. A percentage is null where the mean size is within the margin. Agreement between methods doesn't show that they're right.", "quantities": [{"quantity": "the energy of the whole removal from this site, in eV", "methods_and_checks": ["A model of a step in thermal atomic layer etching. Materials and reagents are varied systematically, so this pair needn't be a known or workable etch. Each value is the energy of its equation's right side less the left, so a large positive one is a very unfavourable step. What isn't in square brackets is a gas. Each gas is the one written molecule, though some would condense or form dimers, as those of Al and Ga do strongly. Plane-wave PAW DFT, with no zero-point terms. Learned potentials proposed the structures, r²SCAN+rVV10 converged them, and any other method is a single point on those. RPBE has no dispersion term, so can put a state that dispersion binds, as it does a large adsorbed molecule, far too high. This sort of step hasn't been checked against measurements on surfaces."], "members": [{"member": "Ir(111) with an adatom", "note": "[surface] + 2 HCl + 3 CO → [flat surface] + IrCl₂(CO)₃ + H₂. No carbonyl was checked against measurements, and these methods may all bind CO far too strongly. The hybrids bind two CO to gaseous CoCl₂, NiCl₂ and CuCl 24 to 59% more weakly than r²SCAN+rVV10 does.", "r²SCAN+rVV10": -3.64, "rev-vdW-DF2": -3.31, "RPBE": -3.02}, {"member": "Rh(111) with an adatom", "note": "[surface] + 2 HCl + 3 CO → [flat surface] + RhCl₂(CO)₃ + H₂. No carbonyl was checked against measurements, and these methods may all bind CO far too strongly. The hybrids bind two CO to gaseous CoCl₂, NiCl₂ and CuCl 24 to 59% more weakly than r²SCAN+rVV10 does. Its own record lists a doubt.", "r²SCAN+rVV10": -2.78, "rev-vdW-DF2": -2.63, "RPBE": -2.17}, {"member": "Ru(0001) with an adatom", "note": "[surface] + 2 HCl + 3 CO → [flat surface] + RuCl₂(CO)₃ + H₂. No carbonyl was checked against measurements, and these methods may all bind CO far too strongly. The hybrids bind two CO to gaseous CoCl₂, NiCl₂ and CuCl 24 to 59% more weakly than r²SCAN+rVV10 does. Its own record lists a doubt.", "r²SCAN+rVV10": -4.16, "rev-vdW-DF2": -3.96, "RPBE": -3.65}], "agreement": {"margin": 0.03, "all methods but RPBE": {"on_each_member's_sign": {"agree": 3, "disagree": 0}, "on_each_pair's_order": {"agree": 3, "disagree": 0}}, "all methods": {"on_each_member's_sign": {"agree": 3, "disagree": 0}, "on_each_pair's_order": {"agree": 3, "disagree": 0}}, "rev-vdW-DF2 against r²SCAN+rVV10": {"on_each_member's_sign": {"agree": 3, "disagree": 0}, "on_each_pair's_order": {"agree": 3, "disagree": 0}, "mean_difference": 0.227, "mean_absolute_difference_as_percent_of_the_mean_size": 6.4, "mean_absolute_difference_in_changes_between_members_as_percent_of_their_mean_size": 13.0}, "RPBE against r²SCAN+rVV10": {"on_each_member's_sign": {"agree": 3, "disagree": 0}, "on_each_pair's_order": {"agree": 3, "disagree": 0}, "mean_difference": 0.58, "mean_absolute_difference_as_percent_of_the_mean_size": 16.4, "mean_absolute_difference_in_changes_between_members_as_percent_of_their_mean_size": 8.0}}}, {"quantity": "the energy of the whole removal from the bulk crystal, in eV", "methods_and_checks": ["A model of a step in thermal atomic layer etching. Materials and reagents are varied systematically, so this pair needn't be a known or workable etch. Each value is the energy of its equation's right side less the left, so a large positive one is a very unfavourable step. What isn't in square brackets is a gas. Each gas is the one written molecule, though some would condense or form dimers, as those of Al and Ga do strongly. Plane-wave PAW DFT, with no zero-point terms. Learned potentials proposed the structures, r²SCAN+rVV10 converged them, and any other method is a single point on those. RPBE has no dispersion term, so can put a state that dispersion binds, as it does a large adsorbed molecule, far too high. This sort of step hasn't been checked against measurements on surfaces."], "members": [{"member": "Ir(111) with an adatom", "note": "[Ir's share of the crystal] + 2 HCl + 3 CO → IrCl₂(CO)₃ + H₂. No carbonyl was checked against measurements, and these methods may all bind CO far too strongly. The hybrids bind two CO to gaseous CoCl₂, NiCl₂ and CuCl 24 to 59% more weakly than r²SCAN+rVV10 does. It doesn't depend on the face.", "r²SCAN+rVV10": -1.5, "rev-vdW-DF2": -1.33, "RPBE": -1.23}, {"member": "Rh(111) with an adatom", "note": "[Rh's share of the crystal] + 2 HCl + 3 CO → RhCl₂(CO)₃ + H₂. No carbonyl was checked against measurements, and these methods may all bind CO far too strongly. The hybrids bind two CO to gaseous CoCl₂, NiCl₂ and CuCl 24 to 59% more weakly than r²SCAN+rVV10 does. It doesn't depend on the face. Its own record lists a doubt.", "r²SCAN+rVV10": -1.19, "rev-vdW-DF2": -1.01, "RPBE": -0.87}, {"member": "Ru(0001) with an adatom", "note": "[Ru's share of the crystal] + 2 HCl + 3 CO → RuCl₂(CO)₃ + H₂. No carbonyl was checked against measurements, and these methods may all bind CO far too strongly. The hybrids bind two CO to gaseous CoCl₂, NiCl₂ and CuCl 24 to 59% more weakly than r²SCAN+rVV10 does. It doesn't depend on the face. Its own record lists a doubt.", "r²SCAN+rVV10": -2.43, "rev-vdW-DF2": -2.23, "RPBE": -2.06}], "agreement": {"margin": 0.03, "all methods but RPBE": {"on_each_member's_sign": {"agree": 3, "disagree": 0}, "on_each_pair's_order": {"agree": 3, "disagree": 0}}, "all methods": {"on_each_member's_sign": {"agree": 3, "disagree": 0}, "on_each_pair's_order": {"agree": 3, "disagree": 0}}, "rev-vdW-DF2 against r²SCAN+rVV10": {"on_each_member's_sign": {"agree": 3, "disagree": 0}, "on_each_pair's_order": {"agree": 3, "disagree": 0}, "mean_difference": 0.183, "mean_absolute_difference_as_percent_of_the_mean_size": 10.7, "mean_absolute_difference_in_changes_between_members_as_percent_of_their_mean_size": 2.4}, "RPBE against r²SCAN+rVV10": {"on_each_member's_sign": {"agree": 3, "disagree": 0}, "on_each_pair's_order": {"agree": 3, "disagree": 0}, "mean_difference": 0.32, "mean_absolute_difference_as_percent_of_the_mean_size": 18.8, "mean_absolute_difference_in_changes_between_members_as_percent_of_their_mean_size": 8.1}}}]}